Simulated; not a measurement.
{"material": "P-6m2 WC(11-20) on Pbcn ZnTa₂O₆(010)", "family": "metals on semiconductors and insulators", "design": {"substrate": "ZnTa2O6", "film": "WC", "fit": 1}, "method": "Our DFT code. r²SCAN+rVV10 with PAW at 480 eV and a dipole correction, on two stoichiometric slabs that meet at one interface, in vacuum. A metal's slab is about 12 Å thick, and another's about 18 to 22 Å, or less in the densest crystals. The learned potential PET-MAD, with D3, thins the strained film, relaxes each slab's far face, and searches the placings of a few stored endings. It moves a magnetic metal, and some other magnets, only as a whole, and those thin as a usual metal does. For up to three pairs of endings, DFT then relaxes up to 6 Å on each side of the interface, with the rest of the film rigid, and the same atoms of each slab alone. The values are those of the pair with the highest work of separation less the cost of its two cuts, which is the potential's less what the bare slabs gain in DFT. Band edges are the unstrained bulk crystals' in HSE06, plus spin–orbit shifts from r²SCAN in VASP where an element is as heavy as Cu (in a magnet, only with Se, Br, Te or I). They are lined up by the atoms' potentials in each slab's middle, and followed to the interface along any field there. Where a metal's carriers enter r²SCAN's own bands, they are read just behind the relaxed atoms. The crystals were relaxed once beforehand in VASP's r²SCAN+rVV10, and PET-MAD ranked their faces.", "check_against_measurements": {"summary": "The barriers were compared with published measurements on 249 pairs, whatever face was measured and with a pair's two barriers related by its measured gap, and were 0.45 eV off for electrons and 0.53 for holes (root mean square), with the largest misses on wide gaps. Their differences between two substrates under one metal beat predicting none, though for electrons only narrowly without the gaps of over 5 eV, but those between two metals on one substrate didn't: they were 0.44 eV off against 0.38, though 70% of those measured at 0.2 eV or more had the right sign. The works were compared with those of 62 pairs, mostly from liquid drops on ceramics or glass and then raised by 28% (the median by which the solid metals' calculated surface energies exceed their liquids' measured surface tensions), and were 0.76 J/m² too high on average, most of all on nitrides, SiC and diamond, and their differences were worse than predicting none (1.04 against 0.54 J/m²). The dipole is unchecked. Where two metals' barriers were calculated to differ by 0.65 eV or more, the measured difference was typically a third of that, so a ranking of metals is the calculation's, and may not hold in real contacts. The 25 electron barriers that were calculated at 0.6 eV or less, with 1.5 eV or more for holes, were 0.5 eV too low on average. About a fifth of the library was added after this comparison: most of its magnets, ordered alloys and semimetals, every crystal of over 24 atoms, and those with Pr, Nd or a noble gas. Eleven electron barriers with those metals, seven of them Cr's, were then 0.77 eV off, or 0.43 without Cr on BN, which was 2.2 eV too low. Three more were stopped unfinished.", "properties": {"electron barrier": {"bar": "missed, with an error in a change of substrate of 0.63 eV, against a bar of 0.40 and 1.31 for predicting no change", "least_change_taken_as_resolved": "0.65 eV"}, "hole barrier": {"bar": "missed, with an error in a change of substrate of 0.80 eV, against a bar of 0.40 and 1.71 for predicting no change", "least_change_taken_as_resolved": "0.8 eV"}}, "failed": {"a barrier's change between two metals on one substrate": "an error of 0.44 eV, against a bar of 0.40 and 0.38 for predicting no change", "work of separation": "an error in a change of 1.04 J/m², against a bar of 0.45 and 0.54 for predicting no change"}}, "known_limit": "Against measurements of liquid metals on crystals with a gap, this method's works of separation did worse than predicting no change. They are those of ideal, clean faces, and can be many times the measured ones, above all on diamond, SiC and nitrides.", "no_result": "The band edges of bulk ZnTa₂O₆ couldn't be calculated, so no DFT was run on the interface. The electrons did not reach self-consistency.", "run_times": ["r²SCAN+rVV10 potentials and edges of a bulk crystal in our DFT code (36 atoms): 16 s on 16 vCPUs (Intel Xeon).", "HSE06 band edges of a bulk crystal in our DFT code (36 atoms): 21 s on 60 vCPUs (AMD EPYC).", "a step, with no result: 999 s on 16 vCPUs (AMD EPYC).", "structure search with the learned potential PET-MAD and D3 (242 atoms): 468 s on 16 vCPUs (Intel Xeon)."]}